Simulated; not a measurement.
{"series": "Thermal ALD on CoSi₂(111) from Co(Me-amd)2", "what_changes": "the co-reactant", "about": "These values are gathered from the members' own records, and the series may have further members that aren't given here. A pair of members is compared in the methods that have both. The methods disagree on it if two put it in opposite orders, each by more than any stated margin, and it's otherwise too close to tell if one is within that margin. Signs are counted likewise. A percentage is null where the mean size is within the margin. Agreement between methods doesn't show that they're right.", "quantities": [{"quantity": "the lowest temperature at which the film grows, limited or not, in K", "methods_and_checks": ["Our own mean-field simulations of thermal ALD on one face of the film, every 25 °C from 50 to 650 °C, with rate constants from plane-wave DFT: rev-vdW-DF2's structures and vibrations, and each functional's single points. Doses are 10 Pa of the precursor for 2 s and 100 Pa of each co-reactant for 10 s. optB88-vdW is close kin to rev-vdW-DF2, and RPBE has no dispersion, which can give a molecule a false barrier to landing. The model has only the film's own surface and buries free carbon only where a quantity says so, so it can miss the decomposition that ends a real window. It assumes that by-products never return, so that an uphill cycle can run, that a dose of Si or B limits itself, and that just one layer of a compound film can react in a cycle, and mixes freely. It also assumes that H and a co-reactant's own species don't crowd the precursor's, though in DFT's layers they do. Many windows rest on that, so a note gives rev-vdW-DF2's value with shared crowding where it differs. Each cycle has its own list of steps, whose choice can change a carbon-bearing precursor's growth hundreds of times, and decide whether there is any. A full layer can jam, since a step's products need their whole size in it, which can give a false lack of growth. Growth can be very sensitive to those sizes: making one residue 7% smaller cut one cycle's a hundredfold, and giving fragments that differ only in H their own sizes, in place of one, moved some onsets by over 200 K, in several functionals alike. Growth counts as the film's where it's near its composition, the precursor doesn't go on depositing with its residues, and no one foreign solid stays favoured, with over one atom a nm² of its foreign elements on the face, through all the doses (in unlimited growth, the precursor's) of the last cycle, or of most of the last ones where they swing. One usually is after some dose, so a real film may be impure. Growth doesn't count as self-limited where a longer dose of the precursor, or of a co-reactant with Al or Zn, was found to raise the deposit steeply, to several layers. All four functionals put every checked deposition from a halide, a carbonyl or RuO4 too far uphill, by about half of its enthalpy's mean size, so a lack of growth, or etching, may be false even where they agree. This model missed our pass mark against published processes (70% of each outcome right, and temperatures within 50 K, better than guessing their median and 75% in order). So did an earlier version, whose cases guided its changes. It ran at its own doses, on flat faces, and is fitted to no case, but wasn't built blind to any. Growth counted, self-limited or not, at any temperature that the paper tried, unless one foreign solid stayed favoured. The figures are rev-vdW-DF2's. Its new cases are too few for a pass. Of 6 processes that grew the metal, it grew it in 3, but all of those are just old cases with one more dose. In 6 that grew an oxide or a nitride, it grew no metal, but nothing else either. For 7 precursors, its temperatures of decomposition were a mean 219 K from the published ones (42% of the absolute temperature; +162 K with its sign), or 120 K (23%; +40 K) if their carbon can become graphite, against 85 K for guessing their median. Many of the published ones are only upper bounds, and one is disputed. On the old cases, which are no test of the changes, it grew the metal in 19 of the 24 that did (RPBE in 4, and rev-vdW-DF2 in 2 if every adsorbate crowds every other), and wrongly in 3 of the 11 that didn't. It was off by 78 K (16%; +58 K) in 18 lowest reported temperatures of growth, against 47 K for guessing, and by 267 K (50%; +255 K) in 8 of decomposition, or 126 K (24%; +37 K) with graphite, against 86 K. Temperatures outside 50 to 650 °C count as those ends, and without graphite 9 of the 15 precursors didn't decompose below 650 °C. Most of the processes that grew the metal burn the ligands of Ru, Rh or Ir, and none confirms the model's growth from a chloride, or of a silicide or an aluminide. The model also missed our pass mark on published processes for Co, Cu, Ni, Pt, W and four nitrides, with no silicide or aluminide among them. They were listed beforehand, but the model was then changed after runs on closely related cycles, and a few weren't calculated. In rev-vdW-DF2 it grew the metal in 13 of 15 that did (7 if every adsorbate crowds every other, and 4 in RPBE), though two of those were only a Cu precursor's own decomposition. The count stayed at 13 until more of nitrogen's steps were added, which made it 14, but that came after these results had been seen, so the gain is no test. It grew the metal in just 2 of 12 more that had been set aside as poorer tests. It grew a conducting nitride in 2 of 10 that did, and only from 450 °C. Of 28 that gave an oxide, another nitride or nothing, it wrongly grew the conductor in 11 (4 with that crowding), and nothing in 14. With O₂ or O₃ as the only co-reactant, all 12 processes of Co, Cu, Ni and W really gave oxides, but it gave the metal in 7. It was off by a mean 122 K (23% of the absolute temperature; +89 K with its sign) in 11 lowest reported temperatures of growth, most of all on the nitrides, against 79 K for guessing their median. In 11 temperatures of decomposition, many only bounds and none on Cu or Ni, it was off by 264 K (51%; +264 K), or 135 K (26%; +84 K) with graphite, against 66 K. Those figures count as 650 °C the 2 that didn't grow below that, and the 7 that didn't decompose (1 with graphite)."], "members": [{"member": "Si2Cl6 and then H2", "note": "None up to 923 K in rev-vdW-DF2, r²SCAN+rVV10, optB88-vdW and RPBE. Any metal from the precursor by itself grows at this compound face's rates, though it would soon cover the face, so such growth may be false. As the precursor lands, a ligand already lets go of much of its hold on the metal, so its binding includes that, and its first barriers aren't those of the whole molecule. Whether a search finds such a form is partly chance, and can make similar precursors' binding differ by over 2 eV. The precursor's carbon has no sink in the model's main runs, so any that stays shuts the face, and limits the growth by assumption. A lack of deposition by the precursor alone, or a window's upper end, is therefore no sign that it's stable. In the other limit, if its carbon can also become graphite with no barrier, which may be too easy, the precursor alone first goes on depositing at 250 °C in rev-vdW-DF2. Only bare C atoms and chains become graphite, so any other fragments can jam the face, and delay that by over 100 K. Each functional takes free Co(Me-amd)2 at its own lowest spin, with 1 unpaired electron in rev-vdW-DF2, but 3 in r²SCAN+rVV10. On the face they all began from rev-vdW-DF2's spin, so one that favours another may bind it too weakly, by up to several tenths of an eV."}, {"member": "Si2H6", "note": "None up to 923 K in r²SCAN+rVV10. With shared crowding, none. The cycles already deposit from 423 K in rev-vdW-DF2 (solid C), 448 K in r²SCAN+rVV10 (solid C), 448 K in optB88-vdW (solid C) and 523 K in RPBE (solid C), and only the favouring of that solid keeps this from counting. How much of it would form wasn't calculated. At 300 °C rev-vdW-DF2 favours solid C after Co(Me-amd)2, by 1.13 eV an atom. The model keeps such atoms on top, for another dose to remove, so a real film may be less pure, or that solid. Any metal from the precursor by itself grows at this compound face's rates, though it would soon cover the face, so such growth may be false. As the precursor lands, a ligand already lets go of much of its hold on the metal, so its binding includes that, and its first barriers aren't those of the whole molecule. Whether a search finds such a form is partly chance, and can make similar precursors' binding differ by over 2 eV. The precursor's carbon has no sink in the model's main runs, so any that stays shuts the face, and limits the growth by assumption. A lack of deposition by the precursor alone, or a window's upper end, is therefore no sign that it's stable. In the other limit, if its carbon can also become graphite with no barrier, which may be too easy, the precursor alone first goes on depositing at 250 °C in rev-vdW-DF2. Only bare C atoms and chains become graphite, so any other fragments can jam the face, and delay that by over 100 K. Each functional takes free Co(Me-amd)2 at its own lowest spin, with 1 unpaired electron in rev-vdW-DF2, but 3 in r²SCAN+rVV10. On the face they all began from rev-vdW-DF2's spin, so one that favours another may bind it too weakly, by up to several tenths of an eV. In rev-vdW-DF2 at 150 to 400 °C a dose converts or removes nearly all of the main solid in the one layer within reach, so with a deeper reach it might go on.", "rev-vdW-DF2": 548.0, "optB88-vdW": 573.0, "RPBE": 598.0}, {"member": "Si3H8", "note": "None up to 923 K in r²SCAN+rVV10 and RPBE. With shared crowding, none. The cycles already deposit from 473 K in rev-vdW-DF2 (solid C), 548 K in r²SCAN+rVV10 (solid C) and 473 K in optB88-vdW (solid C), and only the favouring of that solid keeps this from counting. How much of it would form wasn't calculated. At 300 °C rev-vdW-DF2 favours solid C after Co(Me-amd)2, by 1.13 eV an atom. The model keeps such atoms on top, for another dose to remove, so a real film may be less pure, or that solid. Any metal from the precursor by itself grows at this compound face's rates, though it would soon cover the face, so such growth may be false. As the precursor lands, a ligand already lets go of much of its hold on the metal, so its binding includes that, and its first barriers aren't those of the whole molecule. Whether a search finds such a form is partly chance, and can make similar precursors' binding differ by over 2 eV. The precursor's carbon has no sink in the model's main runs, so any that stays shuts the face, and limits the growth by assumption. A lack of deposition by the precursor alone, or a window's upper end, is therefore no sign that it's stable. In the other limit, if its carbon can also become graphite with no barrier, which may be too easy, the precursor alone first goes on depositing at 250 °C in rev-vdW-DF2. Only bare C atoms and chains become graphite, so any other fragments can jam the face, and delay that by over 100 K. Each functional takes free Co(Me-amd)2 at its own lowest spin, with 1 unpaired electron in rev-vdW-DF2, but 3 in r²SCAN+rVV10. On the face they all began from rev-vdW-DF2's spin, so one that favours another may bind it too weakly, by up to several tenths of an eV. At 150 °C in rev-vdW-DF2 the cycles don't settle, but swing, and their mean is given. Such swings need the model's uniform layer, and may not be real. In rev-vdW-DF2 at 200 to 400 °C a dose converts or removes nearly all of the main solid in the one layer within reach, so with a deeper reach it might go on.", "rev-vdW-DF2": 548.0, "optB88-vdW": 573.0}, {"member": "SiCl4 and then H2", "note": "None up to 923 K in rev-vdW-DF2, r²SCAN+rVV10, optB88-vdW and RPBE. Any metal from the precursor by itself grows at this compound face's rates, though it would soon cover the face, so such growth may be false. As the precursor lands, a ligand already lets go of much of its hold on the metal, so its binding includes that, and its first barriers aren't those of the whole molecule. Whether a search finds such a form is partly chance, and can make similar precursors' binding differ by over 2 eV. The precursor's carbon has no sink in the model's main runs, so any that stays shuts the face, and limits the growth by assumption. A lack of deposition by the precursor alone, or a window's upper end, is therefore no sign that it's stable. In the other limit, if its carbon can also become graphite with no barrier, which may be too easy, the precursor alone first goes on depositing at 250 °C in rev-vdW-DF2. Only bare C atoms and chains become graphite, so any other fragments can jam the face, and delay that by over 100 K. Each functional takes free Co(Me-amd)2 at its own lowest spin, with 1 unpaired electron in rev-vdW-DF2, but 3 in r²SCAN+rVV10. On the face they all began from rev-vdW-DF2's spin, so one that favours another may bind it too weakly, by up to several tenths of an eV."}, {"member": "SiH2Cl2", "note": "None up to 923 K in rev-vdW-DF2, r²SCAN+rVV10, optB88-vdW and RPBE. Any metal from the precursor by itself grows at this compound face's rates, though it would soon cover the face, so such growth may be false. As the precursor lands, a ligand already lets go of much of its hold on the metal, so its binding includes that, and its first barriers aren't those of the whole molecule. Whether a search finds such a form is partly chance, and can make similar precursors' binding differ by over 2 eV. The precursor's carbon has no sink in the model's main runs, so any that stays shuts the face, and limits the growth by assumption. A lack of deposition by the precursor alone, or a window's upper end, is therefore no sign that it's stable. In the other limit, if its carbon can also become graphite with no barrier, which may be too easy, the precursor alone first goes on depositing at 250 °C in rev-vdW-DF2. Only bare C atoms and chains become graphite, so any other fragments can jam the face, and delay that by over 100 K. Each functional takes free Co(Me-amd)2 at its own lowest spin, with 1 unpaired electron in rev-vdW-DF2, but 3 in r²SCAN+rVV10. On the face they all began from rev-vdW-DF2's spin, so one that favours another may bind it too weakly, by up to several tenths of an eV. Near or below the simulated amounts of Cl*, DFT's layers rebuild the face or react, so their saturation is unsure, and a real face may go on reacting."}, {"member": "SiH2I2", "note": "None up to 923 K in rev-vdW-DF2, r²SCAN+rVV10, optB88-vdW and RPBE. Any metal from the precursor by itself grows at this compound face's rates, though it would soon cover the face, so such growth may be false. As the precursor lands, a ligand already lets go of much of its hold on the metal, so its binding includes that, and its first barriers aren't those of the whole molecule. Whether a search finds such a form is partly chance, and can make similar precursors' binding differ by over 2 eV. The precursor's carbon has no sink in the model's main runs, so any that stays shuts the face, and limits the growth by assumption. A lack of deposition by the precursor alone, or a window's upper end, is therefore no sign that it's stable. In the other limit, if its carbon can also become graphite with no barrier, which may be too easy, the precursor alone first goes on depositing at 250 °C in rev-vdW-DF2. Only bare C atoms and chains become graphite, so any other fragments can jam the face, and delay that by over 100 K. Each functional takes free Co(Me-amd)2 at its own lowest spin, with 1 unpaired electron in rev-vdW-DF2, but 3 in r²SCAN+rVV10. On the face they all began from rev-vdW-DF2's spin, so one that favours another may bind it too weakly, by up to several tenths of an eV."}, {"member": "SiH3CH3", "note": "None up to 923 K in rev-vdW-DF2, r²SCAN+rVV10 and RPBE. The cycles already deposit from 573 K in rev-vdW-DF2 (solid C) and 548 K in optB88-vdW (solid C), and only the favouring of that solid keeps this from counting. How much of it would form wasn't calculated. Any metal from the precursor by itself grows at this compound face's rates, though it would soon cover the face, so such growth may be false. As the precursor lands, a ligand already lets go of much of its hold on the metal, so its binding includes that, and its first barriers aren't those of the whole molecule. Whether a search finds such a form is partly chance, and can make similar precursors' binding differ by over 2 eV. The precursor's carbon has no sink in the model's main runs, so any that stays shuts the face, and limits the growth by assumption. A lack of deposition by the precursor alone, or a window's upper end, is therefore no sign that it's stable. In the other limit, if its carbon can also become graphite with no barrier, which may be too easy, the precursor alone first goes on depositing at 250 °C in rev-vdW-DF2. Only bare C atoms and chains become graphite, so any other fragments can jam the face, and delay that by over 100 K. Each functional takes free Co(Me-amd)2 at its own lowest spin, with 1 unpaired electron in rev-vdW-DF2, but 3 in r²SCAN+rVV10. On the face they all began from rev-vdW-DF2's spin, so one that favours another may bind it too weakly, by up to several tenths of an eV. At 200 °C in rev-vdW-DF2, where no growth is given, Co starts to deposit within 200 more cycles, though perhaps not as the pure film. A functional was run so long at one temperature at most, so growth may start late at others too. In rev-vdW-DF2 at 300 to 400 °C a dose converts or removes nearly all of the main solid in the one layer within reach, so with a deeper reach it might go on.", "optB88-vdW": 573.0}, {"member": "SiH3Cl", "note": "None up to 923 K in r²SCAN+rVV10 and RPBE. With shared crowding, none. The cycles already deposit from 498 K in rev-vdW-DF2 (solid C) and 473 K in optB88-vdW (solid C), and only the favouring of that solid keeps this from counting. How much of it would form wasn't calculated. At 300 °C rev-vdW-DF2 favours solid C after Co(Me-amd)2, by 1.13 eV an atom. The model keeps such atoms on top, for another dose to remove, so a real film may be less pure, or that solid. Any metal from the precursor by itself grows at this compound face's rates, though it would soon cover the face, so such growth may be false. As the precursor lands, a ligand already lets go of much of its hold on the metal, so its binding includes that, and its first barriers aren't those of the whole molecule. Whether a search finds such a form is partly chance, and can make similar precursors' binding differ by over 2 eV. The precursor's carbon has no sink in the model's main runs, so any that stays shuts the face, and limits the growth by assumption. A lack of deposition by the precursor alone, or a window's upper end, is therefore no sign that it's stable. In the other limit, if its carbon can also become graphite with no barrier, which may be too easy, the precursor alone first goes on depositing at 250 °C in rev-vdW-DF2. Only bare C atoms and chains become graphite, so any other fragments can jam the face, and delay that by over 100 K. CoCl2 leaves as fast as its vapour pressure in the model allows at 275 to 350 °C in r²SCAN+rVV10. That rate is an upper bound, and the pressure can be several powers of ten off, so any etching, onset or end of growth there is unsure. Each functional takes free Co(Me-amd)2 at its own lowest spin, with 1 unpaired electron in rev-vdW-DF2, but 3 in r²SCAN+rVV10. On the face they all began from rev-vdW-DF2's spin, so one that favours another may bind it too weakly, by up to several tenths of an eV. At 225 °C in optB88-vdW the cycles don't settle, but swing, and their mean is given. Such swings need the model's uniform layer, and may not be real. In rev-vdW-DF2 at 225 to 400 °C a dose converts or removes nearly all of the main solid in the one layer within reach, so with a deeper reach it might go on. Near or below the simulated amounts of Cl*, DFT's layers rebuild the face or react, so their saturation is unsure, and a real face may go on reacting.", "rev-vdW-DF2": 573.0, "optB88-vdW": 573.0}, {"member": "SiH3N(CH3)2", "note": "None up to 923 K in r²SCAN+rVV10 and RPBE. With shared crowding, 773 K. The cycles already deposit from 473 K in rev-vdW-DF2 (solid C), 548 K in r²SCAN+rVV10 (solid C) and 473 K in optB88-vdW (solid C), and only the favouring of that solid keeps this from counting. How much of it would form wasn't calculated. At 300 °C rev-vdW-DF2 favours solid C after Co(Me-amd)2, by 1.13 eV an atom. The model keeps such atoms on top, for another dose to remove, so a real film may be less pure, or that solid. Any metal from the precursor by itself grows at this compound face's rates, though it would soon cover the face, so such growth may be false. As the precursor lands, a ligand already lets go of much of its hold on the metal, so its binding includes that, and its first barriers aren't those of the whole molecule. Whether a search finds such a form is partly chance, and can make similar precursors' binding differ by over 2 eV. The precursor's carbon has no sink in the model's main runs, so any that stays shuts the face, and limits the growth by assumption. A lack of deposition by the precursor alone, or a window's upper end, is therefore no sign that it's stable. In the other limit, if its carbon can also become graphite with no barrier, which may be too easy, the precursor alone first goes on depositing at 250 °C in rev-vdW-DF2. Only bare C atoms and chains become graphite, so any other fragments can jam the face, and delay that by over 100 K. Each functional takes free Co(Me-amd)2 at its own lowest spin, with 1 unpaired electron in rev-vdW-DF2, but 3 in r²SCAN+rVV10. On the face they all began from rev-vdW-DF2's spin, so one that favours another may bind it too weakly, by up to several tenths of an eV. At 150 °C in rev-vdW-DF2 the cycles don't settle, but swing, and their mean is given. Such swings need the model's uniform layer, and may not be real. In rev-vdW-DF2 at 200 to 400 °C a dose converts or removes nearly all of the main solid in the one layer within reach, so with a deeper reach it might go on.", "rev-vdW-DF2": 548.0, "optB88-vdW": 573.0}, {"member": "SiH4", "note": "With shared crowding, none. The cycles already deposit from 398 K in rev-vdW-DF2 (solid SiC), 448 K in optB88-vdW (solid C) and 548 K in RPBE (solid C), and only the favouring of that solid keeps this from counting. How much of it would form wasn't calculated. At 300 °C rev-vdW-DF2 favours solid C after Co(Me-amd)2, by 1.13 eV an atom. The model keeps such atoms on top, for another dose to remove, so a real film may be less pure, or that solid. Any metal from the precursor by itself grows at this compound face's rates, though it would soon cover the face, so such growth may be false. As the precursor lands, a ligand already lets go of much of its hold on the metal, so its binding includes that, and its first barriers aren't those of the whole molecule. Whether a search finds such a form is partly chance, and can make similar precursors' binding differ by over 2 eV. The precursor's carbon has no sink in the model's main runs, so any that stays shuts the face, and limits the growth by assumption. A lack of deposition by the precursor alone, or a window's upper end, is therefore no sign that it's stable. In the other limit, if its carbon can also become graphite with no barrier, which may be too easy, the precursor alone first goes on depositing at 250 °C in rev-vdW-DF2. Only bare C atoms and chains become graphite, so any other fragments can jam the face, and delay that by over 100 K. Each functional takes free Co(Me-amd)2 at its own lowest spin, with 1 unpaired electron in rev-vdW-DF2, but 3 in r²SCAN+rVV10. On the face they all began from rev-vdW-DF2's spin, so one that favours another may bind it too weakly, by up to several tenths of an eV. In rev-vdW-DF2 at 125 to 400 °C a dose converts or removes nearly all of the main solid in the one layer within reach, so with a deeper reach it might go on.", "rev-vdW-DF2": 548.0, "r²SCAN+rVV10": 423.0, "optB88-vdW": 573.0, "RPBE": 598.0}, {"member": "SiH4 and then H2", "note": "With shared crowding, none. The cycles already deposit from 398 K in rev-vdW-DF2 (solid SiC), 448 K in optB88-vdW (solid C) and 548 K in RPBE (solid C), and only the favouring of that solid keeps this from counting. How much of it would form wasn't calculated. At 300 °C rev-vdW-DF2 favours solid C after Co(Me-amd)2, by 1.13 eV an atom. The model keeps such atoms on top, for another dose to remove, so a real film may be less pure, or that solid. Any metal from the precursor by itself grows at this compound face's rates, though it would soon cover the face, so such growth may be false. As the precursor lands, a ligand already lets go of much of its hold on the metal, so its binding includes that, and its first barriers aren't those of the whole molecule. Whether a search finds such a form is partly chance, and can make similar precursors' binding differ by over 2 eV. The precursor's carbon has no sink in the model's main runs, so any that stays shuts the face, and limits the growth by assumption. A lack of deposition by the precursor alone, or a window's upper end, is therefore no sign that it's stable. In the other limit, if its carbon can also become graphite with no barrier, which may be too easy, the precursor alone first goes on depositing at 250 °C in rev-vdW-DF2. Only bare C atoms and chains become graphite, so any other fragments can jam the face, and delay that by over 100 K. Each functional takes free Co(Me-amd)2 at its own lowest spin, with 1 unpaired electron in rev-vdW-DF2, but 3 in r²SCAN+rVV10. On the face they all began from rev-vdW-DF2's spin, so one that favours another may bind it too weakly, by up to several tenths of an eV. At 100 °C in RPBE, where no growth is given, Co starts to deposit within 200 more cycles, though perhaps not as the pure film. A functional was run so long at one temperature at most, so growth may start late at others too. At 150 °C in RPBE the cycles don't settle, but swing, and their mean is given. Such swings need the model's uniform layer, and may not be real. In rev-vdW-DF2 at 125 to 400 °C a dose converts or removes nearly all of the main solid in the one layer within reach, so with a deeper reach it might go on.", "rev-vdW-DF2": 548.0, "r²SCAN+rVV10": 423.0, "optB88-vdW": 548.0, "RPBE": 573.0}, {"member": "SiHCl3 and then H2", "note": "None up to 923 K in rev-vdW-DF2, r²SCAN+rVV10, optB88-vdW and RPBE. Any metal from the precursor by itself grows at this compound face's rates, though it would soon cover the face, so such growth may be false. As the precursor lands, a ligand already lets go of much of its hold on the metal, so its binding includes that, and its first barriers aren't those of the whole molecule. Whether a search finds such a form is partly chance, and can make similar precursors' binding differ by over 2 eV. The precursor's carbon has no sink in the model's main runs, so any that stays shuts the face, and limits the growth by assumption. A lack of deposition by the precursor alone, or a window's upper end, is therefore no sign that it's stable. In the other limit, if its carbon can also become graphite with no barrier, which may be too easy, the precursor alone first goes on depositing at 250 °C in rev-vdW-DF2. Only bare C atoms and chains become graphite, so any other fragments can jam the face, and delay that by over 100 K. Each functional takes free Co(Me-amd)2 at its own lowest spin, with 1 unpaired electron in rev-vdW-DF2, but 3 in r²SCAN+rVV10. On the face they all began from rev-vdW-DF2's spin, so one that favours another may bind it too weakly, by up to several tenths of an eV. Near or below the simulated amounts of Cl*, DFT's layers rebuild the face or react, so their saturation is unsure, and a real face may go on reacting."}], "agreement": {"margin": 25.0, "all methods but RPBE": {"on_each_member's_sign": {"agree": 6, "disagree": 0}, "on_each_pair's_order": {"agree": 0, "disagree": 0, "too_close_to_tell": 15}}, "all methods": {"on_each_member's_sign": {"agree": 6, "disagree": 0}, "on_each_pair's_order": {"agree": 0, "disagree": 0, "too_close_to_tell": 15}}, "rev-vdW-DF2 against optB88-vdW": {"on_each_member's_sign": {"agree": 6, "disagree": 0}, "on_each_pair's_order": {"agree": 0, "disagree": 0, "too_close_to_tell": 15}, "mean_difference": -16.7, "mean_absolute_difference_as_percent_of_the_mean_size": 2.9, "mean_absolute_difference_in_changes_between_members_as_percent_of_their_mean_size": null}, "r²SCAN+rVV10 against optB88-vdW": {"on_each_member's_sign": {"agree": 2, "disagree": 0}, "on_each_pair's_order": {"agree": 0, "disagree": 0, "too_close_to_tell": 1}, "mean_difference": -138.0, "mean_absolute_difference_as_percent_of_the_mean_size": 24.5, "mean_absolute_difference_in_changes_between_members_as_percent_of_their_mean_size": null}, "RPBE against optB88-vdW": {"on_each_member's_sign": {"agree": 3, "disagree": 0}, "on_each_pair's_order": {"agree": 0, "disagree": 0, "too_close_to_tell": 3}, "mean_difference": 25.0, "mean_absolute_difference_as_percent_of_the_mean_size": 4.4, "mean_absolute_difference_in_changes_between_members_as_percent_of_their_mean_size": null}}}, {"quantity": "the width of the film's window of self-limited growth up to 400 °C, in K (25 for each temperature in it)", "methods_and_checks": ["Our own mean-field simulations of thermal ALD on one face of the film, every 25 °C from 50 to 650 °C, with rate constants from plane-wave DFT: rev-vdW-DF2's structures and vibrations, and each functional's single points. Doses are 10 Pa of the precursor for 2 s and 100 Pa of each co-reactant for 10 s. optB88-vdW is close kin to rev-vdW-DF2, and RPBE has no dispersion, which can give a molecule a false barrier to landing. The model has only the film's own surface and buries free carbon only where a quantity says so, so it can miss the decomposition that ends a real window. It assumes that by-products never return, so that an uphill cycle can run, that a dose of Si or B limits itself, and that just one layer of a compound film can react in a cycle, and mixes freely. It also assumes that H and a co-reactant's own species don't crowd the precursor's, though in DFT's layers they do. Many windows rest on that, so a note gives rev-vdW-DF2's value with shared crowding where it differs. Each cycle has its own list of steps, whose choice can change a carbon-bearing precursor's growth hundreds of times, and decide whether there is any. A full layer can jam, since a step's products need their whole size in it, which can give a false lack of growth. Growth can be very sensitive to those sizes: making one residue 7% smaller cut one cycle's a hundredfold, and giving fragments that differ only in H their own sizes, in place of one, moved some onsets by over 200 K, in several functionals alike. Growth counts as the film's where it's near its composition, the precursor doesn't go on depositing with its residues, and no one foreign solid stays favoured, with over one atom a nm² of its foreign elements on the face, through all the doses (in unlimited growth, the precursor's) of the last cycle, or of most of the last ones where they swing. One usually is after some dose, so a real film may be impure. Growth doesn't count as self-limited where a longer dose of the precursor, or of a co-reactant with Al or Zn, was found to raise the deposit steeply, to several layers. All four functionals put every checked deposition from a halide, a carbonyl or RuO4 too far uphill, by about half of its enthalpy's mean size, so a lack of growth, or etching, may be false even where they agree. This model missed our pass mark against published processes (70% of each outcome right, and temperatures within 50 K, better than guessing their median and 75% in order). So did an earlier version, whose cases guided its changes. It ran at its own doses, on flat faces, and is fitted to no case, but wasn't built blind to any. Growth counted, self-limited or not, at any temperature that the paper tried, unless one foreign solid stayed favoured. The figures are rev-vdW-DF2's. Its new cases are too few for a pass. Of 6 processes that grew the metal, it grew it in 3, but all of those are just old cases with one more dose. In 6 that grew an oxide or a nitride, it grew no metal, but nothing else either. For 7 precursors, its temperatures of decomposition were a mean 219 K from the published ones (42% of the absolute temperature; +162 K with its sign), or 120 K (23%; +40 K) if their carbon can become graphite, against 85 K for guessing their median. Many of the published ones are only upper bounds, and one is disputed. On the old cases, which are no test of the changes, it grew the metal in 19 of the 24 that did (RPBE in 4, and rev-vdW-DF2 in 2 if every adsorbate crowds every other), and wrongly in 3 of the 11 that didn't. It was off by 78 K (16%; +58 K) in 18 lowest reported temperatures of growth, against 47 K for guessing, and by 267 K (50%; +255 K) in 8 of decomposition, or 126 K (24%; +37 K) with graphite, against 86 K. Temperatures outside 50 to 650 °C count as those ends, and without graphite 9 of the 15 precursors didn't decompose below 650 °C. Most of the processes that grew the metal burn the ligands of Ru, Rh or Ir, and none confirms the model's growth from a chloride, or of a silicide or an aluminide. The model also missed our pass mark on published processes for Co, Cu, Ni, Pt, W and four nitrides, with no silicide or aluminide among them. They were listed beforehand, but the model was then changed after runs on closely related cycles, and a few weren't calculated. In rev-vdW-DF2 it grew the metal in 13 of 15 that did (7 if every adsorbate crowds every other, and 4 in RPBE), though two of those were only a Cu precursor's own decomposition. The count stayed at 13 until more of nitrogen's steps were added, which made it 14, but that came after these results had been seen, so the gain is no test. It grew the metal in just 2 of 12 more that had been set aside as poorer tests. It grew a conducting nitride in 2 of 10 that did, and only from 450 °C. Of 28 that gave an oxide, another nitride or nothing, it wrongly grew the conductor in 11 (4 with that crowding), and nothing in 14. With O₂ or O₃ as the only co-reactant, all 12 processes of Co, Cu, Ni and W really gave oxides, but it gave the metal in 7. It was off by a mean 122 K (23% of the absolute temperature; +89 K with its sign) in 11 lowest reported temperatures of growth, most of all on the nitrides, against 79 K for guessing their median. In 11 temperatures of decomposition, many only bounds and none on Cu or Ni, it was off by 264 K (51%; +264 K), or 135 K (26%; +84 K) with graphite, against 66 K. Those figures count as 650 °C the 2 that didn't grow below that, and the 7 that didn't decompose (1 with graphite)."], "members": [{"member": "Si2Cl6 and then H2", "note": "Any metal from the precursor by itself grows at this compound face's rates, though it would soon cover the face, so such growth may be false. As the precursor lands, a ligand already lets go of much of its hold on the metal, so its binding includes that, and its first barriers aren't those of the whole molecule. Whether a search finds such a form is partly chance, and can make similar precursors' binding differ by over 2 eV. The precursor's carbon has no sink in the model's main runs, so any that stays shuts the face, and limits the growth by assumption. A lack of deposition by the precursor alone, or a window's upper end, is therefore no sign that it's stable. In the other limit, if its carbon can also become graphite with no barrier, which may be too easy, the precursor alone first goes on depositing at 250 °C in rev-vdW-DF2. Only bare C atoms and chains become graphite, so any other fragments can jam the face, and delay that by over 100 K. Each functional takes free Co(Me-amd)2 at its own lowest spin, with 1 unpaired electron in rev-vdW-DF2, but 3 in r²SCAN+rVV10. On the face they all began from rev-vdW-DF2's spin, so one that favours another may bind it too weakly, by up to several tenths of an eV.", "rev-vdW-DF2": 0.0, "r²SCAN+rVV10": 0.0, "optB88-vdW": 0.0, "RPBE": 0.0}, {"member": "Si2H6", "note": "With shared crowding, 0 K. At 300 °C rev-vdW-DF2 favours solid C after Co(Me-amd)2, by 1.13 eV an atom. The model keeps such atoms on top, for another dose to remove, so a real film may be less pure, or that solid. Any metal from the precursor by itself grows at this compound face's rates, though it would soon cover the face, so such growth may be false. As the precursor lands, a ligand already lets go of much of its hold on the metal, so its binding includes that, and its first barriers aren't those of the whole molecule. Whether a search finds such a form is partly chance, and can make similar precursors' binding differ by over 2 eV. The precursor's carbon has no sink in the model's main runs, so any that stays shuts the face, and limits the growth by assumption. A lack of deposition by the precursor alone, or a window's upper end, is therefore no sign that it's stable. In the other limit, if its carbon can also become graphite with no barrier, which may be too easy, the precursor alone first goes on depositing at 250 °C in rev-vdW-DF2. Only bare C atoms and chains become graphite, so any other fragments can jam the face, and delay that by over 100 K. Each functional takes free Co(Me-amd)2 at its own lowest spin, with 1 unpaired electron in rev-vdW-DF2, but 3 in r²SCAN+rVV10. On the face they all began from rev-vdW-DF2's spin, so one that favours another may bind it too weakly, by up to several tenths of an eV. In rev-vdW-DF2 at 150 to 400 °C a dose converts or removes nearly all of the main solid in the one layer within reach, so with a deeper reach it might go on.", "rev-vdW-DF2": 50.0, "r²SCAN+rVV10": 0.0, "optB88-vdW": 25.0, "RPBE": 100.0}, {"member": "Si3H8", "note": "With shared crowding, 0 K. At 300 °C rev-vdW-DF2 favours solid C after Co(Me-amd)2, by 1.13 eV an atom. The model keeps such atoms on top, for another dose to remove, so a real film may be less pure, or that solid. Any metal from the precursor by itself grows at this compound face's rates, though it would soon cover the face, so such growth may be false. As the precursor lands, a ligand already lets go of much of its hold on the metal, so its binding includes that, and its first barriers aren't those of the whole molecule. Whether a search finds such a form is partly chance, and can make similar precursors' binding differ by over 2 eV. The precursor's carbon has no sink in the model's main runs, so any that stays shuts the face, and limits the growth by assumption. A lack of deposition by the precursor alone, or a window's upper end, is therefore no sign that it's stable. In the other limit, if its carbon can also become graphite with no barrier, which may be too easy, the precursor alone first goes on depositing at 250 °C in rev-vdW-DF2. Only bare C atoms and chains become graphite, so any other fragments can jam the face, and delay that by over 100 K. Each functional takes free Co(Me-amd)2 at its own lowest spin, with 1 unpaired electron in rev-vdW-DF2, but 3 in r²SCAN+rVV10. On the face they all began from rev-vdW-DF2's spin, so one that favours another may bind it too weakly, by up to several tenths of an eV. At 150 °C in rev-vdW-DF2 the cycles don't settle, but swing, and their mean is given. Such swings need the model's uniform layer, and may not be real. In rev-vdW-DF2 at 200 to 400 °C a dose converts or removes nearly all of the main solid in the one layer within reach, so with a deeper reach it might go on.", "rev-vdW-DF2": 50.0, "r²SCAN+rVV10": 0.0, "optB88-vdW": 25.0, "RPBE": 0.0}, {"member": "SiCl4 and then H2", "note": "Any metal from the precursor by itself grows at this compound face's rates, though it would soon cover the face, so such growth may be false. As the precursor lands, a ligand already lets go of much of its hold on the metal, so its binding includes that, and its first barriers aren't those of the whole molecule. Whether a search finds such a form is partly chance, and can make similar precursors' binding differ by over 2 eV. The precursor's carbon has no sink in the model's main runs, so any that stays shuts the face, and limits the growth by assumption. A lack of deposition by the precursor alone, or a window's upper end, is therefore no sign that it's stable. In the other limit, if its carbon can also become graphite with no barrier, which may be too easy, the precursor alone first goes on depositing at 250 °C in rev-vdW-DF2. Only bare C atoms and chains become graphite, so any other fragments can jam the face, and delay that by over 100 K. Each functional takes free Co(Me-amd)2 at its own lowest spin, with 1 unpaired electron in rev-vdW-DF2, but 3 in r²SCAN+rVV10. On the face they all began from rev-vdW-DF2's spin, so one that favours another may bind it too weakly, by up to several tenths of an eV.", "rev-vdW-DF2": 0.0, "r²SCAN+rVV10": 0.0, "optB88-vdW": 0.0, "RPBE": 0.0}, {"member": "SiH2Cl2", "note": "Any metal from the precursor by itself grows at this compound face's rates, though it would soon cover the face, so such growth may be false. As the precursor lands, a ligand already lets go of much of its hold on the metal, so its binding includes that, and its first barriers aren't those of the whole molecule. Whether a search finds such a form is partly chance, and can make similar precursors' binding differ by over 2 eV. The precursor's carbon has no sink in the model's main runs, so any that stays shuts the face, and limits the growth by assumption. A lack of deposition by the precursor alone, or a window's upper end, is therefore no sign that it's stable. In the other limit, if its carbon can also become graphite with no barrier, which may be too easy, the precursor alone first goes on depositing at 250 °C in rev-vdW-DF2. Only bare C atoms and chains become graphite, so any other fragments can jam the face, and delay that by over 100 K. Each functional takes free Co(Me-amd)2 at its own lowest spin, with 1 unpaired electron in rev-vdW-DF2, but 3 in r²SCAN+rVV10. On the face they all began from rev-vdW-DF2's spin, so one that favours another may bind it too weakly, by up to several tenths of an eV. Near or below the simulated amounts of Cl*, DFT's layers rebuild the face or react, so their saturation is unsure, and a real face may go on reacting.", "rev-vdW-DF2": 0.0, "r²SCAN+rVV10": 0.0, "optB88-vdW": 0.0, "RPBE": 0.0}, {"member": "SiH2I2", "note": "Any metal from the precursor by itself grows at this compound face's rates, though it would soon cover the face, so such growth may be false. As the precursor lands, a ligand already lets go of much of its hold on the metal, so its binding includes that, and its first barriers aren't those of the whole molecule. Whether a search finds such a form is partly chance, and can make similar precursors' binding differ by over 2 eV. The precursor's carbon has no sink in the model's main runs, so any that stays shuts the face, and limits the growth by assumption. A lack of deposition by the precursor alone, or a window's upper end, is therefore no sign that it's stable. In the other limit, if its carbon can also become graphite with no barrier, which may be too easy, the precursor alone first goes on depositing at 250 °C in rev-vdW-DF2. Only bare C atoms and chains become graphite, so any other fragments can jam the face, and delay that by over 100 K. Each functional takes free Co(Me-amd)2 at its own lowest spin, with 1 unpaired electron in rev-vdW-DF2, but 3 in r²SCAN+rVV10. On the face they all began from rev-vdW-DF2's spin, so one that favours another may bind it too weakly, by up to several tenths of an eV.", "rev-vdW-DF2": 0.0, "r²SCAN+rVV10": 0.0, "optB88-vdW": 0.0, "RPBE": 0.0}, {"member": "SiH3CH3", "note": "Any metal from the precursor by itself grows at this compound face's rates, though it would soon cover the face, so such growth may be false. As the precursor lands, a ligand already lets go of much of its hold on the metal, so its binding includes that, and its first barriers aren't those of the whole molecule. Whether a search finds such a form is partly chance, and can make similar precursors' binding differ by over 2 eV. The precursor's carbon has no sink in the model's main runs, so any that stays shuts the face, and limits the growth by assumption. A lack of deposition by the precursor alone, or a window's upper end, is therefore no sign that it's stable. In the other limit, if its carbon can also become graphite with no barrier, which may be too easy, the precursor alone first goes on depositing at 250 °C in rev-vdW-DF2. Only bare C atoms and chains become graphite, so any other fragments can jam the face, and delay that by over 100 K. Each functional takes free Co(Me-amd)2 at its own lowest spin, with 1 unpaired electron in rev-vdW-DF2, but 3 in r²SCAN+rVV10. On the face they all began from rev-vdW-DF2's spin, so one that favours another may bind it too weakly, by up to several tenths of an eV. At 200 °C in rev-vdW-DF2, where no growth is given, Co starts to deposit within 200 more cycles, though perhaps not as the pure film. A functional was run so long at one temperature at most, so growth may start late at others too. In rev-vdW-DF2 at 300 to 400 °C a dose converts or removes nearly all of the main solid in the one layer within reach, so with a deeper reach it might go on.", "rev-vdW-DF2": 0.0, "r²SCAN+rVV10": 0.0, "optB88-vdW": 50.0, "RPBE": 0.0}, {"member": "SiH3Cl", "note": "With shared crowding, 0 K. At 300 °C rev-vdW-DF2 favours solid C after Co(Me-amd)2, by 1.13 eV an atom. The model keeps such atoms on top, for another dose to remove, so a real film may be less pure, or that solid. Any metal from the precursor by itself grows at this compound face's rates, though it would soon cover the face, so such growth may be false. As the precursor lands, a ligand already lets go of much of its hold on the metal, so its binding includes that, and its first barriers aren't those of the whole molecule. Whether a search finds such a form is partly chance, and can make similar precursors' binding differ by over 2 eV. The precursor's carbon has no sink in the model's main runs, so any that stays shuts the face, and limits the growth by assumption. A lack of deposition by the precursor alone, or a window's upper end, is therefore no sign that it's stable. In the other limit, if its carbon can also become graphite with no barrier, which may be too easy, the precursor alone first goes on depositing at 250 °C in rev-vdW-DF2. Only bare C atoms and chains become graphite, so any other fragments can jam the face, and delay that by over 100 K. CoCl2 leaves as fast as its vapour pressure in the model allows at 275 to 350 °C in r²SCAN+rVV10. That rate is an upper bound, and the pressure can be several powers of ten off, so any etching, onset or end of growth there is unsure. Each functional takes free Co(Me-amd)2 at its own lowest spin, with 1 unpaired electron in rev-vdW-DF2, but 3 in r²SCAN+rVV10. On the face they all began from rev-vdW-DF2's spin, so one that favours another may bind it too weakly, by up to several tenths of an eV. At 225 °C in optB88-vdW the cycles don't settle, but swing, and their mean is given. Such swings need the model's uniform layer, and may not be real. In rev-vdW-DF2 at 225 to 400 °C a dose converts or removes nearly all of the main solid in the one layer within reach, so with a deeper reach it might go on. Near or below the simulated amounts of Cl*, DFT's layers rebuild the face or react, so their saturation is unsure, and a real face may go on reacting.", "rev-vdW-DF2": 25.0, "r²SCAN+rVV10": 0.0, "optB88-vdW": 25.0, "RPBE": 0.0}, {"member": "SiH3N(CH3)2", "note": "With shared crowding, 0 K. At 300 °C rev-vdW-DF2 favours solid C after Co(Me-amd)2, by 1.13 eV an atom. The model keeps such atoms on top, for another dose to remove, so a real film may be less pure, or that solid. Any metal from the precursor by itself grows at this compound face's rates, though it would soon cover the face, so such growth may be false. As the precursor lands, a ligand already lets go of much of its hold on the metal, so its binding includes that, and its first barriers aren't those of the whole molecule. Whether a search finds such a form is partly chance, and can make similar precursors' binding differ by over 2 eV. The precursor's carbon has no sink in the model's main runs, so any that stays shuts the face, and limits the growth by assumption. A lack of deposition by the precursor alone, or a window's upper end, is therefore no sign that it's stable. In the other limit, if its carbon can also become graphite with no barrier, which may be too easy, the precursor alone first goes on depositing at 250 °C in rev-vdW-DF2. Only bare C atoms and chains become graphite, so any other fragments can jam the face, and delay that by over 100 K. Each functional takes free Co(Me-amd)2 at its own lowest spin, with 1 unpaired electron in rev-vdW-DF2, but 3 in r²SCAN+rVV10. On the face they all began from rev-vdW-DF2's spin, so one that favours another may bind it too weakly, by up to several tenths of an eV. At 150 °C in rev-vdW-DF2 the cycles don't settle, but swing, and their mean is given. Such swings need the model's uniform layer, and may not be real. In rev-vdW-DF2 at 200 to 400 °C a dose converts or removes nearly all of the main solid in the one layer within reach, so with a deeper reach it might go on.", "rev-vdW-DF2": 50.0, "r²SCAN+rVV10": 0.0, "optB88-vdW": 25.0, "RPBE": 0.0}, {"member": "SiH4", "note": "With shared crowding, 0 K. At 300 °C rev-vdW-DF2 favours solid C after Co(Me-amd)2, by 1.13 eV an atom. The model keeps such atoms on top, for another dose to remove, so a real film may be less pure, or that solid. Any metal from the precursor by itself grows at this compound face's rates, though it would soon cover the face, so such growth may be false. As the precursor lands, a ligand already lets go of much of its hold on the metal, so its binding includes that, and its first barriers aren't those of the whole molecule. Whether a search finds such a form is partly chance, and can make similar precursors' binding differ by over 2 eV. The precursor's carbon has no sink in the model's main runs, so any that stays shuts the face, and limits the growth by assumption. A lack of deposition by the precursor alone, or a window's upper end, is therefore no sign that it's stable. In the other limit, if its carbon can also become graphite with no barrier, which may be too easy, the precursor alone first goes on depositing at 250 °C in rev-vdW-DF2. Only bare C atoms and chains become graphite, so any other fragments can jam the face, and delay that by over 100 K. Each functional takes free Co(Me-amd)2 at its own lowest spin, with 1 unpaired electron in rev-vdW-DF2, but 3 in r²SCAN+rVV10. On the face they all began from rev-vdW-DF2's spin, so one that favours another may bind it too weakly, by up to several tenths of an eV. In rev-vdW-DF2 at 125 to 400 °C a dose converts or removes nearly all of the main solid in the one layer within reach, so with a deeper reach it might go on.", "rev-vdW-DF2": 50.0, "r²SCAN+rVV10": 25.0, "optB88-vdW": 25.0, "RPBE": 100.0}, {"member": "SiH4 and then H2", "note": "With shared crowding, 0 K. At 300 °C rev-vdW-DF2 favours solid C after Co(Me-amd)2, by 1.13 eV an atom. The model keeps such atoms on top, for another dose to remove, so a real film may be less pure, or that solid. Any metal from the precursor by itself grows at this compound face's rates, though it would soon cover the face, so such growth may be false. As the precursor lands, a ligand already lets go of much of its hold on the metal, so its binding includes that, and its first barriers aren't those of the whole molecule. Whether a search finds such a form is partly chance, and can make similar precursors' binding differ by over 2 eV. The precursor's carbon has no sink in the model's main runs, so any that stays shuts the face, and limits the growth by assumption. A lack of deposition by the precursor alone, or a window's upper end, is therefore no sign that it's stable. In the other limit, if its carbon can also become graphite with no barrier, which may be too easy, the precursor alone first goes on depositing at 250 °C in rev-vdW-DF2. Only bare C atoms and chains become graphite, so any other fragments can jam the face, and delay that by over 100 K. Each functional takes free Co(Me-amd)2 at its own lowest spin, with 1 unpaired electron in rev-vdW-DF2, but 3 in r²SCAN+rVV10. On the face they all began from rev-vdW-DF2's spin, so one that favours another may bind it too weakly, by up to several tenths of an eV. At 100 °C in RPBE, where no growth is given, Co starts to deposit within 200 more cycles, though perhaps not as the pure film. A functional was run so long at one temperature at most, so growth may start late at others too. At 150 °C in RPBE the cycles don't settle, but swing, and their mean is given. Such swings need the model's uniform layer, and may not be real. In rev-vdW-DF2 at 125 to 400 °C a dose converts or removes nearly all of the main solid in the one layer within reach, so with a deeper reach it might go on.", "rev-vdW-DF2": 50.0, "r²SCAN+rVV10": 25.0, "optB88-vdW": 50.0, "RPBE": 125.0}, {"member": "SiHCl3 and then H2", "note": "Any metal from the precursor by itself grows at this compound face's rates, though it would soon cover the face, so such growth may be false. As the precursor lands, a ligand already lets go of much of its hold on the metal, so its binding includes that, and its first barriers aren't those of the whole molecule. Whether a search finds such a form is partly chance, and can make similar precursors' binding differ by over 2 eV. The precursor's carbon has no sink in the model's main runs, so any that stays shuts the face, and limits the growth by assumption. A lack of deposition by the precursor alone, or a window's upper end, is therefore no sign that it's stable. In the other limit, if its carbon can also become graphite with no barrier, which may be too easy, the precursor alone first goes on depositing at 250 °C in rev-vdW-DF2. Only bare C atoms and chains become graphite, so any other fragments can jam the face, and delay that by over 100 K. Each functional takes free Co(Me-amd)2 at its own lowest spin, with 1 unpaired electron in rev-vdW-DF2, but 3 in r²SCAN+rVV10. On the face they all began from rev-vdW-DF2's spin, so one that favours another may bind it too weakly, by up to several tenths of an eV. Near or below the simulated amounts of Cl*, DFT's layers rebuild the face or react, so their saturation is unsure, and a real face may go on reacting.", "rev-vdW-DF2": 0.0, "r²SCAN+rVV10": 0.0, "optB88-vdW": 0.0, "RPBE": 0.0}], "agreement": {"margin": 25.0, "all methods but RPBE": {"on_each_member's_sign": {"agree": 0, "disagree": 0, "too_close_to_tell": 12}, "on_each_pair's_order": {"agree": 0, "disagree": 0, "too_close_to_tell": 66}}, "all methods": {"on_each_member's_sign": {"agree": 0, "disagree": 0, "too_close_to_tell": 12}, "on_each_pair's_order": {"agree": 0, "disagree": 0, "too_close_to_tell": 66}}, "r²SCAN+rVV10 against rev-vdW-DF2": {"on_each_member's_sign": {"agree": 0, "disagree": 0, "too_close_to_tell": 12}, "on_each_pair's_order": {"agree": 0, "disagree": 0, "too_close_to_tell": 66}, "mean_difference": -18.8, "mean_absolute_difference_as_percent_of_the_mean_size": null, "mean_absolute_difference_in_changes_between_members_as_percent_of_their_mean_size": 88.7}, "optB88-vdW against rev-vdW-DF2": {"on_each_member's_sign": {"agree": 1, "disagree": 0, "too_close_to_tell": 11}, "on_each_pair's_order": {"agree": 5, "disagree": 0, "too_close_to_tell": 61}, "mean_difference": -4.17, "mean_absolute_difference_as_percent_of_the_mean_size": null, "mean_absolute_difference_in_changes_between_members_as_percent_of_their_mean_size": 76.1}, "RPBE against rev-vdW-DF2": {"on_each_member's_sign": {"agree": 3, "disagree": 0, "too_close_to_tell": 9}, "on_each_pair's_order": {"agree": 18, "disagree": 0, "too_close_to_tell": 48}, "mean_difference": 4.17, "mean_absolute_difference_as_percent_of_the_mean_size": null, "mean_absolute_difference_in_changes_between_members_as_percent_of_their_mean_size": 157.7}}}]}